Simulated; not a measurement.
{"series": "On bare Cu₂O(111), one Cu atom takes 1 Cl and then one CO after another", "what_changes": "their number", "about": "These values are gathered from the members' own records, and the series may have further members that aren't given here. A pair of members is compared in the methods that have both. The methods disagree on it if two put it in opposite orders, each by more than any stated margin, and it's otherwise too close to tell if one is within that margin. Signs are counted likewise. A percentage is null where the mean size is within the margin. Agreement between methods doesn't show that they're right.", "quantities": [{"quantity": "the energy for the atom to leave with its ligands, in eV", "methods_and_checks": ["A model of a step in thermal atomic layer etching. Materials and reagents are varied systematically, so this pair needn't be a known or workable etch. Each value is the energy of its equation's right side less the left, so a large positive one is a very unfavourable step. What isn't in square brackets is a gas. Each gas is the one written molecule, though some would condense or form dimers, as those of Al and Ga do strongly. Plane-wave PAW DFT, with no zero-point terms. Learned potentials proposed the structures, r²SCAN+rVV10 converged them, and any other method is a single point on those. RPBE has no dispersion term, so can put a state that dispersion binds, as it does a large adsorbed molecule, far too high. This sort of step hasn't been checked against measurements on surfaces. With two or more ligands on the atom, one search alone can miss a far lower form. "], "members": [{"member": "1", "note": "[Cu with 1 Cl and 1 CO, 1 H] → [vacancy, 1 H] + CuCl(CO). With 1 Cl and 1 CO, 1 of the surface's own O has changed site. That state's energy includes this, on which the methods can differ much. With 1 Cl and 1 CO, the Cu atom has moved 6.5 Å from its site. In the surface with 1 Cl and 1 CO on its Cu atom and 1 H on its O atoms, the gap has all but closed in r²SCAN+rVV10, and the methods can differ much over that. Around the vacancy, 1 of the surface's own O has changed site. That state's energy includes this, on which the methods can differ much. In the surface without its Cu atom and with 1 H in its place, the gap has all but closed in r²SCAN+rVV10, and the methods can differ much over that. In r²SCAN+rVV10 the vacancy can heal by 0.2 eV. RPBE and rev-vdW-DF2 are less sure here. Its own record lists a doubt.", "r²SCAN+rVV10": 2.57, "HSE06-D3(BJ)": 2.87, "rev-vdW-DF2": 2.11, "RPBE": 1.15}, {"member": "2", "note": "[Cu with 1 Cl and 2 CO, 1 H] → [vacancy, 1 H] + CuCl(CO)₂. In r²SCAN+rVV10 another spin of the surface lies within 0.3 eV, which the other methods didn't calculate and may prefer. With 1 Cl and 2 CO, 1 of the surface's own O has changed site. That state's energy includes this, on which the methods can differ much. With 1 Cl and 2 CO, the Cu atom has moved 3.5 Å from its site, and is already partly removed. In the surface with 1 Cl and 2 CO on its Cu atom and 1 H on its O atoms, the gap has all but closed in r²SCAN+rVV10, and the methods can differ much over that. Around the vacancy, 1 of the surface's own O has changed site. That state's energy includes this, on which the methods can differ much. In the surface without its Cu atom and with 1 H in its place, the gap has all but closed in r²SCAN+rVV10, and the methods can differ much over that. By a learned potential, the surface with 1 Cl and 2 CO on its Cu atom and 1 H on its O atoms is metastable by about 0.3 eV. In r²SCAN+rVV10 the vacancy can heal by 0.2 eV. RPBE and rev-vdW-DF2 are less sure here. Its own record lists a doubt.", "r²SCAN+rVV10": 2.77, "HSE06-D3(BJ)": 3.0, "rev-vdW-DF2": 2.24, "RPBE": 1.04}], "agreement": {"margin": 0.03, "all methods but RPBE": {"on_each_member's_sign": {"agree": 2, "disagree": 0}, "on_each_pair's_order": {"agree": 1, "disagree": 0}}, "all methods": {"on_each_member's_sign": {"agree": 2, "disagree": 0}, "on_each_pair's_order": {"agree": 0, "disagree": 1}}, "HSE06-D3(BJ) against r²SCAN+rVV10": {"on_each_member's_sign": {"agree": 2, "disagree": 0}, "on_each_pair's_order": {"agree": 1, "disagree": 0}, "mean_difference": 0.265, "mean_absolute_difference_as_percent_of_the_mean_size": 9.9, "mean_absolute_difference_in_changes_between_members_as_percent_of_their_mean_size": 35.0}, "rev-vdW-DF2 against r²SCAN+rVV10": {"on_each_member's_sign": {"agree": 2, "disagree": 0}, "on_each_pair's_order": {"agree": 1, "disagree": 0}, "mean_difference": -0.495, "mean_absolute_difference_as_percent_of_the_mean_size": 18.5, "mean_absolute_difference_in_changes_between_members_as_percent_of_their_mean_size": 35.0}, "RPBE against r²SCAN+rVV10": {"on_each_member's_sign": {"agree": 2, "disagree": 0}, "on_each_pair's_order": {"agree": 0, "disagree": 1}, "mean_difference": -1.57, "mean_absolute_difference_as_percent_of_the_mean_size": 59.0, "mean_absolute_difference_in_changes_between_members_as_percent_of_their_mean_size": 155.0}}}, {"quantity": "the energy of the whole removal from this site, in eV", "methods_and_checks": ["A model of a step in thermal atomic layer etching. Materials and reagents are varied systematically, so this pair needn't be a known or workable etch. Each value is the energy of its equation's right side less the left, so a large positive one is a very unfavourable step. What isn't in square brackets is a gas. Each gas is the one written molecule, though some would condense or form dimers, as those of Al and Ga do strongly. Plane-wave PAW DFT, with no zero-point terms. Learned potentials proposed the structures, r²SCAN+rVV10 converged them, and any other method is a single point on those. RPBE has no dispersion term, so can put a state that dispersion binds, as it does a large adsorbed molecule, far too high. This sort of step hasn't been checked against measurements on surfaces. With two or more ligands on the atom, one search alone can miss a far lower form. "], "members": [{"member": "1", "note": "[surface] + HCl + CO → [vacancy, 1 H] + CuCl(CO). Around the vacancy, 1 of the surface's own O has changed site. That state's energy includes this, on which the methods can differ much. In the surface without its Cu atom and with 1 H in its place, the gap has all but closed in r²SCAN+rVV10, and the methods can differ much over that. In r²SCAN+rVV10 the vacancy can heal by 0.2 eV. RPBE and rev-vdW-DF2 are less sure here. Its own record lists a doubt.", "r²SCAN+rVV10": -0.68, "HSE06-D3(BJ)": 0.44, "rev-vdW-DF2": -0.76, "RPBE": -1.2}, {"member": "2", "note": "[surface] + HCl + 2 CO → [vacancy, 1 H] + CuCl(CO)₂. Around the vacancy, 1 of the surface's own O has changed site. That state's energy includes this, on which the methods can differ much. In the surface without its Cu atom and with 1 H in its place, the gap has all but closed in r²SCAN+rVV10, and the methods can differ much over that. In r²SCAN+rVV10 the vacancy can heal by 0.2 eV. RPBE and rev-vdW-DF2 are less sure here. Its own record lists a doubt.", "r²SCAN+rVV10": -1.22, "HSE06-D3(BJ)": 0.12, "rev-vdW-DF2": -1.16, "RPBE": -1.42}], "agreement": {"margin": 0.03, "all methods but RPBE": {"on_each_member's_sign": {"agree": 0, "disagree": 2}, "on_each_pair's_order": {"agree": 1, "disagree": 0}}, "all methods": {"on_each_member's_sign": {"agree": 0, "disagree": 2}, "on_each_pair's_order": {"agree": 1, "disagree": 0}}, "HSE06-D3(BJ) against r²SCAN+rVV10": {"on_each_member's_sign": {"agree": 0, "disagree": 2}, "on_each_pair's_order": {"agree": 1, "disagree": 0}, "mean_difference": 1.23, "mean_absolute_difference_as_percent_of_the_mean_size": 129.5, "mean_absolute_difference_in_changes_between_members_as_percent_of_their_mean_size": 40.7}, "rev-vdW-DF2 against r²SCAN+rVV10": {"on_each_member's_sign": {"agree": 2, "disagree": 0}, "on_each_pair's_order": {"agree": 1, "disagree": 0}, "mean_difference": -0.01, "mean_absolute_difference_as_percent_of_the_mean_size": 7.4, "mean_absolute_difference_in_changes_between_members_as_percent_of_their_mean_size": 25.9}, "RPBE against r²SCAN+rVV10": {"on_each_member's_sign": {"agree": 2, "disagree": 0}, "on_each_pair's_order": {"agree": 1, "disagree": 0}, "mean_difference": -0.36, "mean_absolute_difference_as_percent_of_the_mean_size": 37.9, "mean_absolute_difference_in_changes_between_members_as_percent_of_their_mean_size": 59.3}}}, {"quantity": "the energy of the whole removal from the bulk crystal, in eV", "methods_and_checks": ["A model of a step in thermal atomic layer etching. Materials and reagents are varied systematically, so this pair needn't be a known or workable etch. Each value is the energy of its equation's right side less the left, so a large positive one is a very unfavourable step. What isn't in square brackets is a gas. Each gas is the one written molecule, though some would condense or form dimers, as those of Al and Ga do strongly. Plane-wave PAW DFT, with no zero-point terms. Learned potentials proposed the structures, r²SCAN+rVV10 converged them, and any other method is a single point on those. RPBE has no dispersion term, so can put a state that dispersion binds, as it does a large adsorbed molecule, far too high. This sort of step hasn't been checked against measurements on surfaces. With two or more ligands on the atom, one search alone can miss a far lower form. "], "members": [{"member": "1", "note": "[Cu's share of the crystal] + HCl + CO → CuCl(CO) + 0.5 H₂O. Its own record lists a doubt.", "r²SCAN+rVV10": -0.4, "HSE06-D3(BJ)": -0.26, "rev-vdW-DF2": -0.56, "RPBE": -1.04}, {"member": "2", "note": "[Cu's share of the crystal] + HCl + 2 CO → CuCl(CO)₂ + 0.5 H₂O. Its own record lists a doubt.", "r²SCAN+rVV10": -0.93, "HSE06-D3(BJ)": -0.58, "rev-vdW-DF2": -0.96, "RPBE": -1.25}], "agreement": {"margin": 0.03, "all methods but RPBE": {"on_each_member's_sign": {"agree": 2, "disagree": 0}, "on_each_pair's_order": {"agree": 1, "disagree": 0}}, "all methods": {"on_each_member's_sign": {"agree": 2, "disagree": 0}, "on_each_pair's_order": {"agree": 1, "disagree": 0}}, "HSE06-D3(BJ) against r²SCAN+rVV10": {"on_each_member's_sign": {"agree": 2, "disagree": 0}, "on_each_pair's_order": {"agree": 1, "disagree": 0}, "mean_difference": 0.245, "mean_absolute_difference_as_percent_of_the_mean_size": 36.8, "mean_absolute_difference_in_changes_between_members_as_percent_of_their_mean_size": 39.6}, "rev-vdW-DF2 against r²SCAN+rVV10": {"on_each_member's_sign": {"agree": 2, "disagree": 0}, "on_each_pair's_order": {"agree": 1, "disagree": 0}, "mean_difference": -0.095, "mean_absolute_difference_as_percent_of_the_mean_size": 14.3, "mean_absolute_difference_in_changes_between_members_as_percent_of_their_mean_size": 24.5}, "RPBE against r²SCAN+rVV10": {"on_each_member's_sign": {"agree": 2, "disagree": 0}, "on_each_pair's_order": {"agree": 1, "disagree": 0}, "mean_difference": -0.48, "mean_absolute_difference_as_percent_of_the_mean_size": 72.2, "mean_absolute_difference_in_changes_between_members_as_percent_of_their_mean_size": 60.4}}}]}